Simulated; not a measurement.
{"material": "Pm-3m RbAu(110) on R3m InSe(0001)", "family": "junctions of semiconductors and insulators", "design": {"substrate": "InSe R3m", "film": "RbAu", "fit": 1}, "method": "One abrupt interface between two stoichiometric slabs in vacuum, at 0 K, with the film strained to the substrate. Indices are on the axes of each space group's standard setting. Each crystal was relaxed beforehand in r²SCAN+rVV10 in VASP. The learned potential PET-MAD ranked its faces and endings, and with D3 chose the arrangement, and but for magnetic metals and some other magnets set the film's thinning and inner displacements and each slab's far face, which DFT holds as they are. r²SCAN+rVV10 in our DFT code (PAW, 480 eV, dipole correction) relaxed up to 6 Å on each side of the interface, and the same atoms of each slab alone, for up to three pairs of endings. The values are those of the pair with the highest work of separation less the cost of its two cuts, which is the potential's less what the bare slabs gain in DFT. Band edges are those of the unstrained bulk crystals in HSE06, plus any spin–orbit shift from r²SCAN in VASP, lined up by the atoms' potentials in each slab's middle, and followed to the interface along any field there.", "check_against_measurements": {"summary": "The valence offsets were compared with published measurements on 103 pairs, whatever face was measured, and the conduction offsets on 40, many of them derived from measured gaps. They were 0.91 and 0.93 eV off (root mean square). Half of the valence offsets were within 0.38 eV, but 19 missed by over 1 eV, and the worst by 3.9 eV. Sorted afterwards, those with a face that is said to be made neutral by a partly filled plane, or with a warning of a field, did no better than predicting no change, and those with a gap of over 6 eV were about 1.2 eV off. The work and the dipole are unchecked. About a fifth of the library was added after this comparison: most of its magnets, ordered alloys and semimetals, every crystal of over 24 atoms, and those with Pr, Nd or a noble gas.", "properties": {"valence offset": {"bar": "missed, with a mean error in a change of 0.92 eV, against a bar of 0.35 and 1.76 for predicting no change", "least_change_taken_as_resolved": "0.95 eV"}, "conduction offset": {"bar": "missed, with a mean error in a change of 0.70 eV, against a bar of 0.35 and 1.42 for predicting no change", "least_change_taken_as_resolved": "0.95 eV"}}}, "known_limit": "Our DFT code often warns that a k-mesh, which is shifted off Γ, lacks the crystal's symmetry. For 107 bulk crystals with that warning, the HSE06 gaps were within 0.1 eV of VASP's. Its effect on the slabs is untested.", "warnings": ["Nothing tests how far the two crystals would react in time, or whether this interface could be grown. Other faces, endings or oxygen contents can give very different values."], "caution": "Some of these results are doubtful; see the notes after them.", "substrate": {"formula": "InSe", "space_group": "R3m", "lattice_lengths_A": [4.022, 4.022, 25.297], "face": "(0001)", "cells_in_the_ending": 1, "outer_planes_before_relaxing": "Se, In at 1.3 Å", "on_the_relaxed_bare_face": "each element's outermost atom lies at a depth of 0.0 Å for Se and 1.3 Å for In", "hse06_gap_eV": 1.12, "r2scan_rvv10_gap_without_spin_orbit_coupling_eV": 0.8, "spin_orbit_coupling_included": true, "bare_ionisation_energy_eV": 5.68, "bare_electron_affinity_eV": 4.55}, "film": {"formula": "RbAu", "space_group": "Pm-3m", "lattice_lengths_A": [4.047, 4.047, 4.047], "face": "(110)", "cells_in_the_ending": 1, "outer_planes_before_relaxing": "RbAu, RbAu at 2.9 Å", "on_the_relaxed_bare_face": "each element's outermost atom lies at a depth of 0.0 Å for Rb and 0.2 Å for Au", "note": "The lattice lengths are the unstrained crystal's, and the bare levels the strained film's.", "hse06_gap_eV": 0.18, "r2scan_rvv10_gap_without_spin_orbit_coupling_eV": 0.38, "spin_orbit_coupling_included": true, "bare_ionisation_energy_eV": 2.87, "bare_electron_affinity_eV": 2.69}, "fit": "6 cells of RbAu(110) on 10 of InSe(0001), with [1-11] along [10-10], in 140.1 Å² and 216 atoms; the film is strained by +1.4% and −0.6% in the plane and −0.1% along its normal", "values": {"valence_offset_eV": 1.99, "conduction_offset_eV": 1.05, "work_of_separation_J_per_m2": 0.3, "shortest_distance_across_A": 3.15, "interface_dipole_eV": -0.82, "alignment": "a broken gap (type III), with the lower conduction edge in InSe and the higher valence edge in RbAu"}, "standard_errors": {"valence_offset_eV": 0.2, "conduction_offset_eV": 0.2, "interface_dipole_eV": 0.2}, "definitions": {"valence_offset_eV": "The film's valence edge less the substrate's.", "conduction_offset_eV": "The film's conduction edge less the substrate's.", "work_of_separation_J_per_m2": "The energy to part the interface into two relaxed slabs, with the film still strained.", "shortest_distance_across_A": "The shortest distance between an atom of the substrate and one of the film.", "interface_dipole_eV": "How far joining raises the film's levels against the substrate's, from where a common vacuum level puts them.", "standard_errors": "Rough allowances for tied endings, a field in a slab, charge in r²SCAN's bands or a semimetal's gap on the k-mesh. They aren't statistical, and leave out the method's own error."}, "search": ["the learned potential PET-MAD, with D3's dispersion, relaxed 32 placings, and has a work of separation of 0.42 J/m² for this one", "InSe ends, before relaxing and in one cell of its face, in Se, In at 1.3 Å", "RbAu ends, before relaxing and in one cell of its face, in RbAu, RbAu at 2.9 Å"], "other_endings": [], "bonding": "shortest distance across 3.15 Å (Au–Se, the film's atom first); contacts within 1.17 times their covalent radii and 0.7 Å of both atoms' shortest: Rb–Se 7.1 per nm² at 3.40–3.96 Å", "structure": {"cell_A": [[0.0, 6.966, 0.0], [-20.11, 0.0, 0.0], [0.0, 0.0, 60.48]], "symbols": "Se In In Se Se In In Se Se In In Se Se In In Se Se In In Se Se In In Se Se In In Se Se In In Se Se In In Se Se In In Se Se In In Se Se In In Se Se In In Se Se In In Se Se In In Se Se In In Se Se In In Se Se In In Se Se In In Se Se In In Se Se In In Se Se In In Se Se In In Se Se In In Se Se In In Se Se In In Se Se In In Se Se In In Se Se In In Se Se In In Se Rb Au Rb Au Rb Au Rb Au Rb Au Rb Au Rb Au Rb Au Rb Au Rb Au Rb Au Rb Au Rb Au Rb Au Rb Au Rb Au Rb Au Rb Au Rb Au Rb Au Rb Au Rb Au Rb Au Rb Au Rb Au Rb Au Rb Au Rb Au Rb Au Rb Au Rb Au Rb Au Rb Au Rb Au Rb Au Rb Au Rb Au Rb Au Rb Au Rb Au Rb Au Rb Au Rb Au Rb Au Rb Au Rb Au Rb Au Rb Au", "substrate_atoms": 120, "positions_from_the_learned_potential_A": [[-14.07, 3.49, 7.58], [-16.08, 2.33, 8.85], [-16.09, 2.32, 11.65], [-12.07, 0.0, 12.92], [-16.09, 2.32, 16.02], [-14.08, 1.16, 17.29], [-14.08, 1.16, 20.08], [-16.09, 2.32, 21.35], [-14.08, 1.16, 24.45], [-16.09, 6.96, 25.72], [-18.07, 3.46, 28.49], [-14.06, 1.14, 29.74], [-16.08, 0.01, 7.58], [-18.09, 5.81, 8.85], [-18.1, 5.81, 11.65], [-14.08, 3.48, 12.92], [-18.1, 5.81, 16.02], [-16.09, 4.64, 17.29], [-16.09, 4.64, 20.08], [-18.1, 5.81, 21.35], [-16.09, 4.64, 24.45], [-18.1, 3.48, 25.7], [-20.09, 0.01, 28.53], [-16.09, 4.64, 29.83], [-10.05, 3.49, 7.58], [-12.06, 2.33, 8.85], [-12.07, 2.32, 11.65], [-8.04, 0.0, 12.92], [-12.07, 2.32, 16.02], [-10.06, 1.16, 17.29], [-10.06, 1.16, 20.08], [-12.07, 2.32, 21.35], [-10.06, 1.16, 24.45], [-12.06, 6.97, 25.7], [-14.08, 3.5, 28.51], [-10.05, 1.15, 29.87], [-12.06, 0.01, 7.58], [-14.07, 5.81, 8.85], [-14.08, 5.81, 11.65], [-10.06, 3.48, 12.92], [-14.08, 5.81, 16.02], [-12.07, 4.64, 17.29], [-12.07, 4.64, 20.08], [-14.08, 5.81, 21.35], [-12.07, 4.64, 24.45], [-14.08, 3.48, 25.71], [-16.13, 6.96, 28.52], [-12.07, 4.64, 29.81], [-6.03, 3.49, 7.58], [-8.04, 2.33, 8.85], [-8.04, 2.32, 11.65], [-4.02, 0.0, 12.92], [-8.04, 2.32, 16.02], [-6.03, 1.16, 17.29], [-6.03, 1.16, 20.08], [-8.04, 2.32, 21.35], [-6.03, 1.16, 24.45], [-8.05, 6.96, 25.71], [-10.08, 3.45, 28.52], [-6.03, 1.16, 29.8], [-8.04, 0.01, 7.58], [-10.05, 5.81, 8.85], [-10.06, 5.81, 11.65], [-6.03, 3.48, 12.92], [-10.06, 5.81, 16.02], [-8.04, 4.64, 17.29], [-8.04, 4.64, 20.08], [-10.06, 5.81, 21.35], [-8.04, 4.64, 24.45], [-10.06, 3.48, 25.71], [-12.01, 6.95, 28.5], [-8.04, 4.63, 29.76], [-2.01, 3.49, 7.58], [-4.02, 2.33, 8.85], [-4.02, 2.32, 11.65], [-0.0, 0.0, 12.92], [-4.02, 2.32, 16.02], [-2.01, 1.16, 17.29], [-2.01, 1.16, 20.08], [-4.02, 2.32, 21.35], [-2.01, 1.16, 24.45], [-4.02, 6.97, 25.71], [-5.98, 3.47, 28.49], [-2.02, 1.13, 29.84], [-4.02, 0.01, 7.58], [-6.03, 5.81, 8.85], [-6.03, 5.81, 11.65], [-2.01, 3.48, 12.92], [-6.03, 5.81, 16.02], [-4.02, 4.64, 17.29], [-4.02, 4.64, 20.08], [-6.03, 5.81, 21.35], [-4.02, 4.64, 24.45], [-6.03, 3.48, 25.7], [-8.06, 0.02, 28.52], [-4.01, 4.62, 29.87], [-18.09, 3.49, 7.58], [-20.11, 2.33, 8.85], [-0.0, 2.32, 11.65], [-16.09, 0.0, 12.92], [-0.0, 2.32, 16.02], [-18.1, 1.16, 17.29], [-18.1, 1.16, 20.08], [0.0, 2.32, 21.35], [-18.1, 1.16, 24.45], [-0.0, 0.01, 25.72], [-2.02, 3.46, 28.54], [-18.1, 1.19, 29.86], [-20.11, 0.01, 7.58], [-2.01, 5.81, 8.85], [-2.01, 5.81, 11.65], [-18.1, 3.48, 12.92], [-2.01, 5.81, 16.02], [-20.11, 4.64, 17.29], [0.0, 4.64, 20.08], [-2.01, 5.81, 21.35], [-0.0, 4.64, 24.45], [-2.01, 3.48, 25.72], [-4.01, 6.92, 28.51], [-20.09, 4.63, 29.81], [-19.6, 1.48, 52.9], [-2.84, 0.32, 52.71], [-1.17, 6.12, 49.97], [-1.17, 2.64, 50.05], [-19.61, 1.47, 47.18], [-2.85, 0.3, 47.18], [-1.17, 6.11, 44.32], [-1.17, 2.63, 44.32], [-19.61, 1.47, 41.46], [-2.85, 0.3, 41.46], [-1.17, 6.11, 38.6], [-1.17, 2.63, 38.6], [-19.63, 1.46, 35.77], [-2.86, 0.33, 35.78], [-1.22, 6.11, 32.8], [-1.13, 2.65, 33.07], [-2.84, 3.8, 52.9], [-6.2, 2.64, 52.71], [-4.52, 1.47, 49.97], [-4.52, 4.96, 50.05], [-2.85, 3.79, 47.18], [-6.2, 2.63, 47.18], [-4.53, 1.47, 44.32], [-4.53, 4.95, 44.32], [-2.85, 3.79, 41.46], [-6.2, 2.63, 41.46], [-4.53, 1.47, 38.6], [-4.53, 4.95, 38.6], [-2.83, 3.82, 35.75], [-6.15, 2.62, 35.81], [-4.45, 1.55, 32.86], [-4.59, 5.04, 33.1], [-9.55, 1.48, 52.9], [-12.9, 0.32, 52.71], [-11.23, 6.12, 49.97], [-11.22, 2.64, 50.05], [-9.55, 1.47, 47.18], [-12.91, 0.3, 47.18], [-11.23, 6.11, 44.32], [-11.23, 2.63, 44.32], [-9.55, 1.47, 41.46], [-12.91, 0.3, 41.46], [-11.23, 6.11, 38.6], [-11.23, 2.63, 38.6], [-9.54, 1.45, 35.75], [-12.88, 0.35, 35.8], [-11.2, 6.17, 32.84], [-11.24, 2.67, 33.1], [-6.2, 6.12, 52.9], [-9.55, 4.96, 52.71], [-7.88, 3.79, 49.97], [-7.87, 0.32, 50.05], [-6.2, 6.11, 47.18], [-9.55, 4.95, 47.18], [-7.88, 3.79, 44.32], [-7.88, 0.3, 44.32], [-6.2, 6.11, 41.46], [-9.55, 4.95, 41.46], [-7.88, 3.79, 38.6], [-7.88, 0.3, 38.6], [-6.21, 6.11, 35.8], [-9.58, 4.94, 35.8], [-7.86, 3.66, 32.99], [-7.81, 0.19, 33.08], [-12.9, 3.8, 52.9], [-16.25, 2.64, 52.71], [-14.58, 1.47, 49.97], [-14.58, 4.96, 50.05], [-12.91, 3.79, 47.18], [-16.26, 2.63, 47.18], [-14.58, 1.47, 44.32], [-14.58, 4.95, 44.32], [-12.91, 3.79, 41.46], [-16.26, 2.63, 41.46], [-14.58, 1.47, 38.6], [-14.58, 4.95, 38.6], [-12.92, 3.83, 35.76], [-16.3, 2.6, 35.83], [-14.65, 1.53, 33.02], [-14.56, 5.01, 33.02], [-16.25, 6.12, 52.9], [-19.6, 4.96, 52.71], [-17.93, 3.79, 49.97], [-17.93, 0.32, 50.05], [-16.26, 6.11, 47.18], [-19.61, 4.95, 47.18], [-17.93, 3.79, 44.32], [-17.93, 0.3, 44.32], [-16.26, 6.11, 41.46], [-19.61, 4.95, 41.46], [-17.93, 3.79, 38.6], [-17.93, 0.3, 38.6], [-16.25, 6.07, 35.76], [-19.58, 4.94, 35.74], [-17.93, 3.75, 32.78], [-17.95, 0.26, 33.09]], "relaxed_positions_A": [[-14.07, 3.49, 7.58], [-16.08, 2.33, 8.85], [-16.09, 2.32, 11.65], [-12.07, 0.0, 12.92], [-16.09, 2.32, 16.02], [-14.08, 1.16, 17.29], [-14.08, 1.16, 20.08], [-16.09, 2.32, 21.35], [-14.08, 1.16, 24.45], [-16.1, 6.96, 25.73], [-18.07, 3.45, 28.48], [-14.06, 1.15, 29.7], [-16.08, 0.01, 7.58], [-18.09, 5.81, 8.85], [-18.1, 5.81, 11.65], [-14.08, 3.48, 12.92], [-18.1, 5.81, 16.02], [-16.09, 4.64, 17.29], [-16.09, 4.64, 20.08], [-18.1, 5.81, 21.35], [-16.09, 4.64, 24.45], [-18.1, 3.49, 25.71], [-20.08, 0.02, 28.52], [-16.09, 4.64, 29.82], [-10.05, 3.49, 7.58], [-12.06, 2.33, 8.85], [-12.07, 2.32, 11.65], [-8.04, 0.0, 12.92], [-12.07, 2.32, 16.02], [-10.06, 1.16, 17.29], [-10.06, 1.16, 20.08], [-12.07, 2.32, 21.35], [-10.06, 1.16, 24.45], [-12.06, 6.97, 25.71], [-14.08, 3.51, 28.52], [-10.06, 1.16, 29.85], [-12.06, 0.01, 7.58], [-14.07, 5.81, 8.85], [-14.08, 5.81, 11.65], [-10.06, 3.48, 12.92], [-14.08, 5.81, 16.02], [-12.07, 4.64, 17.29], [-12.07, 4.64, 20.08], [-14.08, 5.81, 21.35], [-12.07, 4.64, 24.45], [-14.08, 3.49, 25.72], [-16.14, 6.96, 28.53], [-12.06, 4.64, 29.8], [-6.03, 3.49, 7.58], [-8.04, 2.33, 8.85], [-8.04, 2.32, 11.65], [-4.02, 0.0, 12.92], [-8.04, 2.32, 16.02], [-6.03, 1.16, 17.29], [-6.03, 1.16, 20.08], [-8.04, 2.32, 21.35], [-6.03, 1.16, 24.45], [-8.04, 6.97, 25.73], [-10.08, 3.45, 28.51], [-6.02, 1.16, 29.76], [-8.04, 0.01, 7.58], [-10.05, 5.81, 8.85], [-10.06, 5.81, 11.65], [-6.03, 3.48, 12.92], [-10.06, 5.81, 16.02], [-8.04, 4.64, 17.29], [-8.04, 4.64, 20.08], [-10.06, 5.81, 21.35], [-8.04, 4.64, 24.45], [-10.06, 3.48, 25.72], [-12.01, 6.94, 28.49], [-8.04, 4.64, 29.72], [-2.01, 3.49, 7.58], [-4.02, 2.33, 8.85], [-4.02, 2.32, 11.65], [0.0, 0.0, 12.92], [-4.02, 2.32, 16.02], [-2.01, 1.16, 17.29], [-2.01, 1.16, 20.08], [-4.02, 2.32, 21.35], [-2.01, 1.16, 24.45], [-4.02, 6.96, 25.72], [-5.97, 3.49, 28.49], [-2.02, 1.15, 29.8], [-4.02, 0.01, 7.58], [-6.03, 5.81, 8.85], [-6.03, 5.81, 11.65], [-2.01, 3.48, 12.92], [-6.03, 5.81, 16.02], [-4.02, 4.64, 17.29], [-4.02, 4.64, 20.08], [-6.03, 5.81, 21.35], [-4.02, 4.64, 24.45], [-6.03, 3.49, 25.71], [-8.07, 0.03, 28.53], [-4.02, 4.64, 29.89], [-18.09, 3.49, 7.58], [-20.11, 2.33, 8.85], [0.0, 2.32, 11.65], [-16.09, 0.0, 12.92], [0.0, 2.32, 16.02], [-18.1, 1.16, 17.29], [-18.1, 1.16, 20.08], [0.0, 2.32, 21.35], [-18.1, 1.16, 24.45], [-0.0, 0.0, 25.72], [-2.04, 3.5, 28.54], [-18.1, 1.17, 29.87], [-20.11, 0.01, 7.58], [-2.01, 5.81, 8.85], [-2.01, 5.81, 11.65], [-18.1, 3.48, 12.92], [-2.01, 5.81, 16.02], [-20.11, 4.64, 17.29], [0.0, 4.64, 20.08], [-2.01, 5.81, 21.35], [0.0, 4.64, 24.45], [-2.01, 3.48, 25.74], [-4.0, 6.92, 28.51], [-20.08, 4.64, 29.76], [-19.6, 1.48, 52.87], [-2.84, 0.32, 52.68], [-1.17, 6.12, 49.94], [-1.17, 2.64, 50.03], [-19.61, 1.47, 47.15], [-2.85, 0.31, 47.15], [-1.17, 6.11, 44.29], [-1.17, 2.63, 44.29], [-19.61, 1.47, 41.43], [-2.85, 0.31, 41.43], [-1.17, 6.11, 38.57], [-1.17, 2.63, 38.57], [-19.63, 1.46, 35.74], [-2.87, 0.32, 35.7], [-1.21, 6.11, 32.85], [-1.12, 2.64, 32.89], [-2.84, 3.8, 52.87], [-6.2, 2.65, 52.68], [-4.52, 1.48, 49.94], [-4.52, 4.97, 50.03], [-2.85, 3.79, 47.15], [-6.2, 2.63, 47.15], [-4.53, 1.47, 44.29], [-4.53, 4.95, 44.29], [-2.85, 3.79, 41.43], [-6.2, 2.63, 41.43], [-4.53, 1.47, 38.57], [-4.53, 4.95, 38.57], [-2.83, 3.82, 35.72], [-6.15, 2.63, 35.75], [-4.46, 1.58, 32.89], [-4.66, 5.08, 32.94], [-9.55, 1.48, 52.87], [-12.9, 0.32, 52.68], [-11.23, 6.12, 49.94], [-11.22, 2.64, 50.03], [-9.55, 1.47, 47.15], [-12.91, 0.31, 47.15], [-11.23, 6.11, 44.29], [-11.23, 2.63, 44.29], [-9.55, 1.47, 41.43], [-12.91, 0.31, 41.43], [-11.23, 6.11, 38.57], [-11.23, 2.63, 38.57], [-9.54, 1.45, 35.71], [-12.86, 0.31, 35.75], [-11.17, 6.18, 32.88], [-11.29, 2.7, 32.87], [-6.2, 6.13, 52.87], [-9.55, 4.97, 52.68], [-7.88, 3.8, 49.94], [-7.87, 0.32, 50.03], [-6.2, 6.11, 47.15], [-9.55, 4.95, 47.15], [-7.88, 3.79, 44.29], [-7.88, 0.31, 44.29], [-6.2, 6.11, 41.43], [-9.55, 4.95, 41.43], [-7.88, 3.79, 38.57], [-7.88, 0.31, 38.57], [-6.22, 6.12, 35.78], [-9.58, 4.94, 35.73], [-7.91, 3.64, 32.99], [-7.74, 0.15, 32.85], [-12.9, 3.8, 52.87], [-16.25, 2.65, 52.68], [-14.58, 1.48, 49.94], [-14.58, 4.97, 50.03], [-12.91, 3.79, 47.15], [-16.26, 2.63, 47.15], [-14.58, 1.47, 44.29], [-14.58, 4.95, 44.29], [-12.91, 3.79, 41.43], [-16.26, 2.63, 41.43], [-14.58, 1.47, 38.57], [-14.58, 4.95, 38.57], [-12.91, 3.81, 35.73], [-16.32, 2.63, 35.75], [-14.61, 1.49, 33.04], [-14.53, 4.98, 32.87], [-16.25, 6.13, 52.87], [-19.6, 4.97, 52.68], [-17.93, 3.8, 49.94], [-17.93, 0.32, 50.03], [-16.26, 6.11, 47.15], [-19.61, 4.95, 47.15], [-17.93, 3.79, 44.29], [-17.93, 0.31, 44.29], [-16.26, 6.11, 41.43], [-19.61, 4.95, 41.43], [-17.93, 3.79, 38.57], [-17.93, 0.31, 38.57], [-16.25, 6.09, 35.74], [-19.59, 4.95, 35.67], [-17.93, 3.76, 32.84], [-17.95, 0.24, 32.95]], "largest_force_eV_per_A": 0.033}, "notes_on_the_results": {"warnings": ["In r²SCAN's narrower gaps the two crystals' bands overlap, so charge that passes between them may make the offsets too small."]}, "run_times": ["structure search with the learned potential PET-MAD and D3 (216 atoms): 192 s on 16 vCPUs (AMD EPYC).", "r²SCAN+rVV10 potentials and edges of a bulk crystal in our DFT code, 2 runs (2 to 4 atoms): 3 to 8 s each on 16 vCPUs (AMD EPYC, Intel Xeon).", "HSE06 band edges of a bulk crystal in our DFT code, 2 runs (2 to 4 atoms): 4 to 13 s each on 16 vCPUs (AMD EPYC).", "r²SCAN+rVV10 relaxation of a slab in our DFT code, 3 runs (96 to 216 atoms): 98 to 1,138 s each on 16 vCPUs (AMD EPYC, Intel Xeon).", "r²SCAN+rVV10 single point of a slab in our DFT code (216 atoms): 583 s on 60 vCPUs (Intel Xeon).", "r²SCAN+rVV10 single point of a slab in our DFT code, 2 runs (96 to 120 atoms): 60 to 494 s each on 16 vCPUs (AMD EPYC, Intel Xeon)."]}